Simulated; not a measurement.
{"series": "Adsorption of CFx on Ir(111), with a quarter layer of O in fcc hollows (2×2)", "what_changes": "the number of F", "about": "These values are gathered from the members' own records, and the series may have further members that aren't given here. A pair of members is compared in the methods that have both. The methods disagree on it if two put it in opposite orders, each by more than any stated margin, and it's otherwise too close to tell if one is within that margin. Signs are counted likewise. A percentage is null where the mean size is within the margin. Agreement between methods doesn't show that they're right.", "quantities": [{"quantity": "adsorption energy, in eV", "methods_and_checks": ["Plane-wave PAW DFT, with one adsorbate in a periodic slab's cell. A learned potential proposed the poses, r²SCAN+rVV10 relaxed the best, and the other functionals took its lowest structure, which they relaxed again on metals and left as it was elsewhere, so another form may be lower in them. Each value is for the lowest structure found in which the adsorbate stays whole, counted from the clean slab and the free adsorbate, and is negative for binding. A member that reacted in every start, or in effect in its lowest structure, is missing. Reactions weren't searched for and no barrier was calculated, so a member with no remark on a lower product may be only metastable too. Members can also differ in their cell, as each one's coverage shows, and unlike surfaces in their slab's thickness and in how fully they're ended."], "members": [{"member": "CF", "note": "1.0 per nm²; C bonded to the surface's Ir at 1.96 Å, with 2 Ir–O bonds of the slab opened; the search also met a lower product of a reaction, at -6.25 eV in r²SCAN+rVV10; its class is unchecked against measurements", "r²SCAN+rVV10": -5.55, "rev-vdW-DF2": -5.42, "vdW-DF2": -4.55, "RPBE": -4.99}, {"member": "CF2", "note": "1.0 per nm²; C bonded to the surface's Ir at 1.87 Å; the search also met a lower product of a reaction, at -3.62 eV in r²SCAN+rVV10; its class is unchecked against measurements", "r²SCAN+rVV10": -3.03, "rev-vdW-DF2": -2.72, "vdW-DF2": -2.22}, {"member": "CF3", "note": "1.0 per nm²; C bonded to the surface's O at 1.27 Å, with 2 Ir–O bonds of the slab opened; its class is unchecked against measurements", "r²SCAN+rVV10": -2.56, "rev-vdW-DF2": -2.39, "vdW-DF2": -2.05}, {"member": "CF4", "note": "1.0 per nm²; no bond to the surface; its class is unchecked against measurements", "r²SCAN+rVV10": -0.3, "rev-vdW-DF2": -0.19, "vdW-DF2": -0.21}], "agreement": {"margin": 0.05, "all methods": {"on_each_member's_sign": {"agree": 4, "disagree": 0}, "on_each_pair's_order": {"agree": 6, "disagree": 0}}, "rev-vdW-DF2 against r²SCAN+rVV10": {"on_each_member's_sign": {"agree": 4, "disagree": 0}, "on_each_pair's_order": {"agree": 6, "disagree": 0}, "mean_difference": 0.18, "mean_absolute_difference_as_percent_of_the_mean_size": 6.3, "mean_absolute_difference_in_changes_between_members_as_percent_of_their_mean_size": 3.9}, "vdW-DF2 against r²SCAN+rVV10": {"on_each_member's_sign": {"agree": 4, "disagree": 0}, "on_each_pair's_order": {"agree": 6, "disagree": 0}, "mean_difference": 0.602, "mean_absolute_difference_as_percent_of_the_mean_size": 21.1, "mean_absolute_difference_in_changes_between_members_as_percent_of_their_mean_size": 18.7}}}]}